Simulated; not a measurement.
{"series": "Wet etching by OH⁻, with 1 further water molecule: Si–OSiH₃, with OH or OSiH₃ on the centre", "what_changes": "the number of OSiH₃ groups on the centre", "about": "These values are gathered from the members' own records, and the series may have further members that aren't given here. A pair of members is compared in the methods that have both. The methods disagree on it if two put it in opposite orders, each by more than any stated margin, and it's otherwise too close to tell if one is within that margin. Signs are counted likewise. A percentage is null where the mean size is within the margin. Agreement between methods doesn't show that they're right.", "quantities": [{"quantity": "the free-energy barrier at 25 °C, in kJ/mol, as the largest rise from the separate reactants, their complex or an intermediate", "methods_and_checks": ["Each cluster is a free molecule, whose name gives the bond that breaks after a dash, or as atoms 1 and 2 of its SMILES, and one step's rate isn't a film's etch rate. The functionals' values are def2-TZVPD single points by PySCF 2.15.1, in SMD water unless another continuum is named, on B3LYP-D4's structures, which a learned potential proposed, and with B3LYP-D4's vibrations. Any CCSD(T) is Psi4 1.11's DLPNO, with MP2's correction to the basis limit and ωB97M-V's solvation. The separate reactants are the cluster alone, and the etchant with its waters, each at 1 mol/L but for water, which is pure. Every method's barrier is along the path whose top is the lowest found by ωB97M-V, though it may start from a minimum beside that path, and every method's highest free energy is on that same path, which needn't be the lowest by the other methods. These calculations missed their check against measurements. ωB97M-V's barriers are 13 kJ/mol (17%) off on average for molecules in water, and order 49 of 53 clearly different pairs rightly, but its differences are about as far off as the measured ones are large. Against films' etch rates it's 27 kJ/mol (30%) off for Si, Ge and their compounds, and 44 (54%) too low for metals' oxides. It orders only 24 of 35 clear pairs of films rightly, and wrongly makes nitride faster than silica in dilute HF, and Ge slower than Si in H₂O₂.", "The continuum alone hydrates a small ion too weakly, so with few waters the separate reactants lie too high, by tens of kJ/mol where there are none, and the levels above them are too low. The barrier can still be much higher, with so little water to carry a proton or hydrate the group that leaves.", "Water's own path also runs in such a bath, so a barrier above water's doesn't mean that this etchant slows the step."], "members": [{"member": "Si(OH)₃–OSiH₃", "note": "Associative.", "ωB97M-V": 48.5, "PBE0-D3(BJ)": 53.8, "r²SCAN-D4": 49.4, "LC-ωPBE-D3(BJ)": 51.8, "CCSD(T)": 51.8, "ωB97M-V in C-PCM": 41.7}, {"member": "Si(OSiH₃)(OH)₂–OSiH₃", "note": "Associative.", "ωB97M-V": 51.6, "PBE0-D3(BJ)": 57.3, "r²SCAN-D4": 52.8, "LC-ωPBE-D3(BJ)": 54.1, "CCSD(T)": 56.5, "ωB97M-V in C-PCM": 46.6}], "agreement": {"margin": 4.0, "all methods": {"on_each_member's_sign": {"agree": 2, "disagree": 0}, "on_each_pair's_order": {"agree": 0, "disagree": 0, "too_close_to_tell": 1}}, "PBE0-D3(BJ) against ωB97M-V": {"on_each_member's_sign": {"agree": 2, "disagree": 0}, "on_each_pair's_order": {"agree": 0, "disagree": 0, "too_close_to_tell": 1}, "mean_difference": 5.5, "mean_absolute_difference_as_percent_of_the_mean_size": 11.0, "mean_absolute_difference_in_changes_between_members_as_percent_of_their_mean_size": null}, "r²SCAN-D4 against ωB97M-V": {"on_each_member's_sign": {"agree": 2, "disagree": 0}, "on_each_pair's_order": {"agree": 0, "disagree": 0, "too_close_to_tell": 1}, "mean_difference": 1.05, "mean_absolute_difference_as_percent_of_the_mean_size": 2.1, "mean_absolute_difference_in_changes_between_members_as_percent_of_their_mean_size": null}, "LC-ωPBE-D3(BJ) against ωB97M-V": {"on_each_member's_sign": {"agree": 2, "disagree": 0}, "on_each_pair's_order": {"agree": 0, "disagree": 0, "too_close_to_tell": 1}, "mean_difference": 2.9, "mean_absolute_difference_as_percent_of_the_mean_size": 5.8, "mean_absolute_difference_in_changes_between_members_as_percent_of_their_mean_size": null}, "CCSD(T) against ωB97M-V": {"on_each_member's_sign": {"agree": 2, "disagree": 0}, "on_each_pair's_order": {"agree": 0, "disagree": 0, "too_close_to_tell": 1}, "mean_difference": 4.1, "mean_absolute_difference_as_percent_of_the_mean_size": 8.2, "mean_absolute_difference_in_changes_between_members_as_percent_of_their_mean_size": null}, "ωB97M-V in C-PCM against ωB97M-V": {"on_each_member's_sign": {"agree": 2, "disagree": 0}, "on_each_pair's_order": {"agree": 0, "disagree": 0, "too_close_to_tell": 1}, "mean_difference": -5.9, "mean_absolute_difference_as_percent_of_the_mean_size": 11.8, "mean_absolute_difference_in_changes_between_members_as_percent_of_their_mean_size": null}}}, {"quantity": "the path's highest free energy above the separate reactants at 25 °C, in kJ/mol", "methods_and_checks": ["Each cluster is a free molecule, whose name gives the bond that breaks after a dash, or as atoms 1 and 2 of its SMILES, and one step's rate isn't a film's etch rate. The functionals' values are def2-TZVPD single points by PySCF 2.15.1, in SMD water unless another continuum is named, on B3LYP-D4's structures, which a learned potential proposed, and with B3LYP-D4's vibrations. Any CCSD(T) is Psi4 1.11's DLPNO, with MP2's correction to the basis limit and ωB97M-V's solvation. The separate reactants are the cluster alone, and the etchant with its waters, each at 1 mol/L but for water, which is pure. Every method's barrier is along the path whose top is the lowest found by ωB97M-V, though it may start from a minimum beside that path, and every method's highest free energy is on that same path, which needn't be the lowest by the other methods. These calculations missed their check against measurements. ωB97M-V's barriers are 13 kJ/mol (17%) off on average for molecules in water, and order 49 of 53 clearly different pairs rightly, but its differences are about as far off as the measured ones are large. Against films' etch rates it's 27 kJ/mol (30%) off for Si, Ge and their compounds, and 44 (54%) too low for metals' oxides. It orders only 24 of 35 clear pairs of films rightly, and wrongly makes nitride faster than silica in dilute HF, and Ge slower than Si in H₂O₂.", "The continuum alone hydrates a small ion too weakly, so with few waters the separate reactants lie too high, by tens of kJ/mol where there are none, and the levels above them are too low. The barrier can still be much higher, with so little water to carry a proton or hydrate the group that leaves.", "Water's own path also runs in such a bath, so a barrier above water's doesn't mean that this etchant slows the step."], "members": [{"member": "Si(OH)₃–OSiH₃", "ωB97M-V": 17.6, "PBE0-D3(BJ)": 20.5, "r²SCAN-D4": 13.1, "LC-ωPBE-D3(BJ)": 24.7, "CCSD(T)": 21.1, "ωB97M-V in C-PCM": 0.2}, {"member": "Si(OSiH₃)(OH)₂–OSiH₃", "ωB97M-V": 20.0, "PBE0-D3(BJ)": 23.8, "r²SCAN-D4": 15.2, "LC-ωPBE-D3(BJ)": 27.3, "CCSD(T)": 25.6, "ωB97M-V in C-PCM": 2.1}], "agreement": {"margin": 4.0, "all methods": {"on_each_member's_sign": {"agree": 0, "disagree": 0, "too_close_to_tell": 2}, "on_each_pair's_order": {"agree": 0, "disagree": 0, "too_close_to_tell": 1}}, "PBE0-D3(BJ) against ωB97M-V": {"on_each_member's_sign": {"agree": 2, "disagree": 0}, "on_each_pair's_order": {"agree": 0, "disagree": 0, "too_close_to_tell": 1}, "mean_difference": 3.35, "mean_absolute_difference_as_percent_of_the_mean_size": 17.8, "mean_absolute_difference_in_changes_between_members_as_percent_of_their_mean_size": null}, "r²SCAN-D4 against ωB97M-V": {"on_each_member's_sign": {"agree": 2, "disagree": 0}, "on_each_pair's_order": {"agree": 0, "disagree": 0, "too_close_to_tell": 1}, "mean_difference": -4.65, "mean_absolute_difference_as_percent_of_the_mean_size": 24.7, "mean_absolute_difference_in_changes_between_members_as_percent_of_their_mean_size": null}, "LC-ωPBE-D3(BJ) against ωB97M-V": {"on_each_member's_sign": {"agree": 2, "disagree": 0}, "on_each_pair's_order": {"agree": 0, "disagree": 0, "too_close_to_tell": 1}, "mean_difference": 7.2, "mean_absolute_difference_as_percent_of_the_mean_size": 38.3, "mean_absolute_difference_in_changes_between_members_as_percent_of_their_mean_size": null}, "CCSD(T) against ωB97M-V": {"on_each_member's_sign": {"agree": 2, "disagree": 0}, "on_each_pair's_order": {"agree": 0, "disagree": 0, "too_close_to_tell": 1}, "mean_difference": 4.55, "mean_absolute_difference_as_percent_of_the_mean_size": 24.2, "mean_absolute_difference_in_changes_between_members_as_percent_of_their_mean_size": null}, "ωB97M-V in C-PCM against ωB97M-V": {"on_each_member's_sign": {"agree": 0, "disagree": 0, "too_close_to_tell": 2}, "on_each_pair's_order": {"agree": 0, "disagree": 0, "too_close_to_tell": 1}, "mean_difference": -17.6, "mean_absolute_difference_as_percent_of_the_mean_size": 93.9, "mean_absolute_difference_in_changes_between_members_as_percent_of_their_mean_size": null}}}]}